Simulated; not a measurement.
{"formula": "Ca6AlN5", "space_group": "P6_3/mcm", "property": "band gap", "method": {"name": "HSE06, without phonons or spin–orbit coupling, but for the values that name the coupling", "program": "dft", "known_error": "In our tests on 150 semiconductors to which it gave 1 to 4 eV, HSE06 missed the measured gap by 0.3 eV on average, and was up to about 1 eV too narrow in ionic ones."}, "values": {"band_gap_eV": 1.5, "gap_type": "indirect", "valence_top_at": "K", "conduction_bottom_at": "Γ", "least_direct_gap_eV": 1.77, "least_direct_gap_at": "Γ", "band_gap_with_spin_orbit_eV": 1.5}, "structure": {"cell": {"a": 6.282, "c": 12.116}, "sites": [["Ca", "12k", 0.4132, 0, 0.1232], ["Al", "2a", 0, 0, 0.25], ["N", "4d", "1/3", "2/3", 0], ["N", "6g", 0.7118, 0, 0.25]], "relaxed_in": "r²SCAN", "starting_structure": "a guess, made by putting other elements into another crystal's structure, and relaxing or resizing it with learned potentials"}, "ground_state": {"method": "r²SCAN", "program": "dft", "energy_above_hull_meV_per_atom": 8, "band_gap_eV": 0.93, "magnetic_order": "none"}, "notes_on_the_results": {"notes": ["Spin–orbit coupling doesn't change the gap in r²SCAN on this structure, and so is taken not to change HSE06's."]}, "run_times": {"this_property": ["HSE06 single point with band energies (24 atoms, 75 k-points, bands at 5 k-points): 53 s on 16 vCPUs (AMD EPYC).", "r²SCAN+SOC single point with band energies (24 atoms, 75 k-points, with a search for the band edges over many further k-points): 24 s on 16 vCPUs (AMD EPYC).", "Together these used 21 vCPU-minutes.", "Of these, the runs added for a study of the band edges with spin–orbit coupling (methods run: r²SCAN+SOC) used 6.4 vCPU-minutes.", "A calculation may also rest on runs that weren't added for it."]}}